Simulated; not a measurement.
{"material": "P4/nmm Ba₂OTe(001) on P6₃/mmc MoTe₂(0001)", "family": "junctions of semiconductors and insulators", "design": {"substrate": "MoTe2", "film": "Ba2OTe", "fit": 1}, "method": "One abrupt interface between two stoichiometric slabs in vacuum, at 0 K, with the film strained to the substrate. Indices are on the axes of each space group's standard setting. Each crystal was relaxed beforehand in r²SCAN+rVV10 in VASP. The learned potential PET-MAD ranked its faces and endings, and with D3 chose the arrangement, and but for magnetic metals and some other magnets set the film's thinning and inner displacements and each slab's far face, which DFT holds as they are. r²SCAN+rVV10 in our DFT code (PAW, 480 eV, dipole correction) relaxed up to 6 Å on each side of the interface, and the same atoms of each slab alone, for up to three pairs of endings. The values are those of the pair with the highest work of separation less the cost of its two cuts, which is the potential's less what the bare slabs gain in DFT. Band edges are those of the unstrained bulk crystals in HSE06, plus any spin–orbit shift from r²SCAN in VASP, lined up by the atoms' potentials in each slab's middle, and followed to the interface along any field there.", "check_against_measurements": {"summary": "The valence offsets were compared with published measurements on 103 pairs, whatever face was measured, and the conduction offsets on 40, many of them derived from measured gaps. They were 0.91 and 0.93 eV off (root mean square). Half of the valence offsets were within 0.38 eV, but 19 missed by over 1 eV, and the worst by 3.9 eV. Sorted afterwards, those with a face that is said to be made neutral by a partly filled plane, or with a warning of a field, did no better than predicting no change, and those with a gap of over 6 eV were about 1.2 eV off. The work and the dipole are unchecked. About a fifth of the library was added after this comparison: most of its magnets, ordered alloys and semimetals, every crystal of over 24 atoms, and those with Pr, Nd or a noble gas.", "properties": {"valence offset": {"bar": "missed, with a mean error in a change of 0.92 eV, against a bar of 0.35 and 1.76 for predicting no change", "least_change_taken_as_resolved": "0.95 eV"}, "conduction offset": {"bar": "missed, with a mean error in a change of 0.70 eV, against a bar of 0.35 and 1.42 for predicting no change", "least_change_taken_as_resolved": "0.95 eV"}}}, "warnings": ["Nothing tests how far the two crystals would react in time, or whether this interface could be grown. Other faces, endings or oxygen contents can give very different values."], "substrate": {"formula": "MoTe2", "space_group": "P6_3/mmc", "lattice_lengths_A": [3.546, 3.546, 14.239], "face": "(0001)", "cells_in_the_ending": 1, "outer_planes_before_relaxing": "Te, Mo at 1.8 Å", "on_the_relaxed_bare_face": "each element's outermost atom lies at a depth of 0.0 Å for Te and 1.8 Å for Mo", "hse06_gap_eV": 1.21, "r2scan_rvv10_gap_without_spin_orbit_coupling_eV": 0.9, "spin_orbit_coupling_included": true, "bare_ionisation_energy_eV": 5.14, "bare_electron_affinity_eV": 3.93}, "film": {"formula": "Ba2OTe", "space_group": "P4/nmm", "lattice_lengths_A": [5.042, 5.042, 9.982], "face": "(001)", "cells_in_the_ending": 1, "outer_planes_before_relaxing": "Ba, Te at 0.4 Å, O at 2.4 Å", "on_the_relaxed_bare_face": "each element's outermost atom lies at a depth of 0.0 Å for Ba, 0.3 Å for Te and 2.4 Å for O", "note": "The lattice lengths are the unstrained crystal's, and the bare levels the strained film's.", "hse06_gap_eV": 2.42, "r2scan_rvv10_gap_without_spin_orbit_coupling_eV": 2.1, "spin_orbit_coupling_included": true, "bare_ionisation_energy_eV": 4.47, "bare_electron_affinity_eV": 2.06}, "fit": "5 cells of Ba₂OTe(001) on 12 of MoTe₂(0001), with [110] along [11-20], in 130.7 Å² and 224 atoms; the film is strained by +3.4% and −0.5% in the plane and −0.4% along its normal", "values": {"valence_offset_eV": 0.24, "conduction_offset_eV": 1.45, "work_of_separation_J_per_m2": 0.33, "shortest_distance_across_A": 3.73, "interface_dipole_eV": -0.43, "alignment": "staggered (type II), with the lower conduction edge in MoTe₂ and the higher valence edge in Ba₂OTe"}, "standard_errors": {}, "definitions": {"valence_offset_eV": "The film's valence edge less the substrate's.", "conduction_offset_eV": "The film's conduction edge less the substrate's.", "work_of_separation_J_per_m2": "The energy to part the interface into two relaxed slabs, with the film still strained.", "shortest_distance_across_A": "The shortest distance between an atom of the substrate and one of the film.", "interface_dipole_eV": "How far joining raises the film's levels against the substrate's, from where a common vacuum level puts them."}, "search": ["the learned potential PET-MAD, with D3's dispersion, relaxed 32 placings, and has a work of separation of 0.35 J/m² for this one", "MoTe₂ ends, before relaxing and in one cell of its face, in Te, Mo at 1.8 Å", "Ba₂OTe ends, before relaxing and in one cell of its face, in Ba, Te at 0.4 Å, O at 2.4 Å"], "other_endings": [], "bonding": "shortest distance across 3.73 Å (Ba–Te, the film's atom first); contacts within 1.17 times their covalent radii and 0.7 Å of both atoms' shortest: Ba–Te 5.4 per nm² at 3.73–4.12 Å", "structure": {"cell_A": [[7.092, 0.0, 0.0], [-3.546, 18.425, 0.0], [0.0, 0.0, 60.48]], "symbols": "Te Mo Te Te Mo Te Te Mo Te Te Mo Te Te Mo Te Te Mo Te Te Mo Te Te Mo Te Te Mo Te Te Mo Te Te Mo Te Te Mo Te Te Mo Te Te Mo Te Te Mo Te Te Mo Te Te Mo Te Te Mo Te Te Mo Te Te Mo Te Te Mo Te Te Mo Te Te Mo Te Te Mo Te Te Mo Te Te Mo Te Te Mo Te Te Mo Te Te Mo Te Te Mo Te Te Mo Te Te Mo Te Te Mo Te Te Mo Te Te Mo Te Te Mo Te Te Mo Te Te Mo Te Te Mo Te Te Mo Te Te Mo Te Te Mo Te Te Mo Te Te Mo Te Te Mo Te Te Mo Te Te Mo Te Te Mo Te Ba Te O Ba Ba O Te Ba Ba Te O Ba Ba O Te Ba Ba Te O Ba Ba O Te Ba Ba Te O Ba Ba O Te Ba Ba Te O Ba Ba O Te Ba Ba Te O Ba Ba O Te Ba Ba Te O Ba Ba O Te Ba Ba Te O Ba Ba O Te Ba Ba Te O Ba Ba O Te Ba Ba Te O Ba Ba O Te Ba", "substrate_atoms": 144, "positions_from_the_learned_potential_A": [[1.77, 1.02, 7.79], [-0.01, 2.05, 9.58], [1.77, 1.02, 11.37], [0.0, 2.05, 14.85], [1.77, 1.02, 16.65], [0.0, 2.05, 18.44], [1.77, 1.02, 21.97], [0.0, 2.05, 23.77], [1.77, 1.02, 25.56], [0.01, 2.05, 29.1], [1.78, 1.03, 30.9], [0.01, 2.07, 32.68], [5.31, 1.02, 7.79], [3.54, 2.05, 9.58], [5.31, 1.02, 11.37], [3.55, 2.05, 14.85], [5.32, 1.02, 16.65], [3.55, 2.05, 18.44], [5.32, 1.02, 21.97], [3.55, 2.05, 23.77], [5.32, 1.02, 25.56], [3.55, 2.05, 29.1], [5.32, 1.04, 30.9], [3.54, 2.06, 32.69], [3.54, 4.09, 7.79], [1.77, 5.12, 9.58], [3.54, 4.09, 11.37], [1.77, 5.12, 14.85], [3.55, 4.09, 16.65], [1.77, 5.12, 18.44], [3.55, 4.09, 21.97], [1.77, 5.12, 23.77], [3.55, 4.09, 25.56], [1.79, 5.11, 29.08], [3.56, 4.1, 30.88], [1.79, 5.16, 32.64], [1.77, 7.17, 7.79], [-0.01, 8.19, 9.58], [1.77, 7.16, 11.37], [0.0, 8.19, 14.85], [1.77, 7.17, 16.65], [0.0, 8.19, 18.44], [1.77, 7.17, 21.97], [0.0, 8.19, 23.77], [1.77, 7.17, 25.56], [0.01, 8.18, 29.02], [1.77, 7.19, 30.84], [-0.0, 8.22, 32.61], [-0.0, 10.24, 7.79], [-1.78, 11.26, 9.58], [-0.01, 10.24, 11.37], [-1.77, 11.26, 14.85], [0.0, 10.24, 16.65], [-1.77, 11.26, 18.44], [0.0, 10.24, 21.97], [-1.77, 11.26, 23.77], [0.0, 10.24, 25.56], [-1.76, 11.27, 29.0], [0.0, 10.24, 30.79], [-1.75, 11.27, 32.59], [-0.0, 4.09, 7.79], [5.31, 5.12, 9.58], [-0.01, 4.09, 11.37], [5.32, 5.12, 14.85], [0.0, 4.09, 16.65], [5.32, 5.12, 18.44], [0.0, 4.09, 21.97], [5.32, 5.12, 23.77], [0.0, 4.09, 25.56], [5.33, 5.11, 29.07], [0.01, 4.11, 30.88], [5.33, 5.16, 32.65], [5.31, 7.17, 7.79], [3.54, 8.19, 9.58], [5.31, 7.16, 11.37], [3.55, 8.19, 14.85], [5.32, 7.17, 16.65], [3.55, 8.19, 18.44], [5.32, 7.17, 21.97], [3.55, 8.19, 23.77], [5.32, 7.17, 25.56], [3.55, 8.19, 29.03], [5.33, 7.18, 30.82], [3.55, 8.22, 32.6], [3.54, 10.24, 7.79], [1.77, 11.26, 9.58], [3.54, 10.24, 11.37], [1.77, 11.26, 14.85], [3.55, 10.24, 16.65], [1.77, 11.26, 18.44], [3.55, 10.24, 21.97], [1.77, 11.26, 23.77], [3.55, 10.24, 25.56], [1.79, 11.28, 29.01], [3.58, 10.25, 30.8], [1.79, 11.26, 32.56], [1.77, 13.31, 7.79], [-0.01, 14.33, 9.58], [1.77, 13.31, 11.37], [0.0, 14.33, 14.85], [1.77, 13.31, 16.65], [0.0, 14.33, 18.44], [1.77, 13.31, 21.97], [0.0, 14.33, 23.77], [1.77, 13.31, 25.56], [0.01, 14.36, 29.03], [1.77, 13.33, 30.82], [-0.01, 14.32, 32.62], [-0.0, 16.38, 7.79], [-1.78, 17.4, 9.58], [-0.01, 16.38, 11.37], [-1.77, 17.4, 14.85], [0.0, 16.38, 16.65], [-1.77, 17.4, 18.44], [0.0, 16.38, 21.97], [-1.77, 17.4, 23.77], [0.0, 16.38, 25.56], [-1.76, 17.43, 29.08], [0.0, 16.38, 30.86], [-1.76, 17.39, 32.66], [-1.78, 13.31, 7.79], [3.54, 14.33, 9.58], [-1.78, 13.31, 11.37], [3.55, 14.33, 14.85], [-1.77, 13.31, 16.65], [3.55, 14.33, 18.44], [-1.77, 13.31, 21.97], [3.55, 14.33, 23.77], [-1.77, 13.31, 25.56], [3.55, 14.36, 29.03], [-1.76, 13.31, 30.81], [3.55, 14.31, 32.6], [3.54, 16.38, 7.79], [1.77, 17.4, 9.58], [3.54, 16.38, 11.37], [1.77, 17.4, 14.85], [3.55, 16.38, 16.65], [1.77, 17.4, 18.44], [3.55, 16.38, 21.97], [1.77, 17.4, 23.77], [3.55, 16.38, 25.56], [1.78, 17.43, 29.08], [3.56, 16.39, 30.86], [1.78, 17.39, 32.65], [4.64, 4.0, 52.69], [4.64, 7.68, 52.37], [4.64, 4.0, 50.32], [2.86, 5.84, 49.43], [-0.68, 5.84, 49.44], [4.64, 7.68, 48.57], [4.64, 4.0, 46.48], [4.64, 7.68, 46.14], [4.64, 4.0, 42.82], [4.64, 7.68, 42.47], [4.64, 4.0, 40.38], [2.87, 5.84, 39.47], [-0.67, 5.83, 39.49], [4.65, 7.68, 38.61], [4.64, 3.97, 36.64], [4.68, 7.65, 36.2], [4.64, 11.37, 52.69], [-2.45, 15.05, 52.37], [4.64, 11.37, 50.32], [2.86, 13.21, 49.43], [-0.68, 13.21, 49.44], [-2.45, 15.05, 48.57], [4.64, 11.37, 46.48], [-2.46, 15.05, 46.14], [4.64, 11.37, 42.82], [-2.45, 15.05, 42.47], [4.64, 11.37, 40.38], [2.88, 13.2, 39.47], [-0.68, 13.22, 39.49], [-2.44, 15.06, 38.61], [4.61, 11.37, 36.64], [-2.42, 15.07, 36.2], [1.1, 7.68, 52.69], [1.1, 11.37, 52.37], [1.1, 7.69, 50.32], [-0.68, 9.52, 49.43], [2.86, 9.52, 49.44], [1.09, 11.37, 48.57], [1.09, 7.68, 46.48], [1.09, 11.37, 46.14], [1.09, 7.68, 42.82], [1.09, 11.37, 42.47], [1.09, 7.68, 40.38], [-0.69, 9.53, 39.49], [2.86, 9.51, 39.47], [1.08, 11.37, 38.63], [1.13, 7.66, 36.64], [1.06, 11.37, 36.22], [1.1, 0.31, 52.69], [1.1, 4.0, 52.37], [1.1, 0.32, 50.32], [6.41, 2.15, 49.43], [2.86, 2.15, 49.44], [1.09, 4.0, 48.57], [1.09, 0.31, 46.48], [1.09, 4.0, 46.14], [1.09, 0.31, 42.82], [1.09, 4.0, 42.47], [1.09, 0.31, 40.38], [6.42, 2.14, 39.48], [2.87, 2.16, 39.48], [1.1, 4.0, 38.62], [1.09, 0.32, 36.64], [1.08, 3.97, 36.2], [1.1, 15.05, 52.69], [4.64, 0.31, 52.37], [1.1, 15.06, 50.32], [-0.68, 16.89, 49.43], [2.86, 16.89, 49.44], [4.64, 0.31, 48.57], [1.09, 15.05, 46.48], [4.64, 0.31, 46.14], [1.09, 15.05, 42.82], [4.64, 0.31, 42.47], [1.09, 15.05, 40.38], [-0.67, 16.91, 39.48], [2.86, 16.88, 39.47], [4.64, 0.32, 38.62], [1.12, 15.07, 36.63], [4.64, 0.34, 36.19]], "relaxed_positions_A": [[1.77, 1.02, 7.79], [-0.01, 2.05, 9.58], [1.77, 1.02, 11.37], [0.0, 2.05, 14.85], [1.77, 1.02, 16.65], [0.0, 2.05, 18.44], [1.77, 1.02, 21.97], [0.0, 2.05, 23.77], [1.77, 1.02, 25.56], [0.01, 2.05, 29.12], [1.78, 1.02, 30.93], [0.01, 2.07, 32.72], [5.31, 1.02, 7.79], [3.54, 2.05, 9.58], [5.31, 1.02, 11.37], [3.55, 2.05, 14.85], [5.32, 1.02, 16.65], [3.55, 2.05, 18.44], [5.32, 1.02, 21.97], [3.55, 2.05, 23.77], [5.32, 1.02, 25.56], [3.55, 2.05, 29.13], [5.33, 1.04, 30.92], [3.55, 2.06, 32.72], [3.54, 4.09, 7.79], [1.77, 5.12, 9.58], [3.54, 4.09, 11.37], [1.77, 5.12, 14.85], [3.55, 4.09, 16.65], [1.77, 5.12, 18.44], [3.55, 4.09, 21.97], [1.77, 5.12, 23.77], [3.55, 4.09, 25.56], [1.79, 5.11, 29.11], [3.57, 4.1, 30.91], [1.79, 5.16, 32.67], [1.77, 7.17, 7.79], [-0.01, 8.19, 9.58], [1.77, 7.16, 11.37], [0.0, 8.19, 14.85], [1.77, 7.17, 16.65], [0.0, 8.19, 18.44], [1.77, 7.17, 21.97], [0.0, 8.19, 23.77], [1.77, 7.17, 25.56], [0.01, 8.18, 29.03], [1.77, 7.19, 30.86], [-0.01, 8.23, 32.63], [-0.0, 10.24, 7.79], [-1.78, 11.26, 9.58], [-0.01, 10.24, 11.37], [-1.77, 11.26, 14.85], [0.0, 10.24, 16.65], [-1.77, 11.26, 18.44], [0.0, 10.24, 21.97], [-1.77, 11.26, 23.77], [0.0, 10.24, 25.56], [-1.76, 11.27, 29.0], [0.0, 10.24, 30.8], [-1.74, 11.26, 32.61], [-0.0, 4.09, 7.79], [5.31, 5.12, 9.58], [-0.01, 4.09, 11.37], [5.32, 5.12, 14.85], [0.0, 4.09, 16.65], [5.32, 5.12, 18.44], [0.0, 4.09, 21.97], [5.32, 5.12, 23.77], [0.0, 4.09, 25.56], [5.33, 5.1, 29.09], [0.01, 4.11, 30.9], [5.34, 5.17, 32.69], [5.31, 7.17, 7.79], [3.54, 8.19, 9.58], [5.31, 7.16, 11.37], [3.55, 8.19, 14.85], [5.32, 7.17, 16.65], [3.55, 8.19, 18.44], [5.32, 7.17, 21.97], [3.55, 8.19, 23.77], [5.32, 7.17, 25.56], [3.55, 8.19, 29.05], [5.33, 7.17, 30.83], [3.56, 8.22, 32.62], [3.54, 10.24, 7.79], [1.77, 11.26, 9.58], [3.54, 10.24, 11.37], [1.77, 11.26, 14.85], [3.55, 10.24, 16.65], [1.77, 11.26, 18.44], [3.55, 10.24, 21.97], [1.77, 11.26, 23.77], [3.55, 10.24, 25.56], [1.79, 11.28, 29.03], [3.58, 10.25, 30.82], [1.79, 11.26, 32.58], [1.77, 13.31, 7.79], [-0.01, 14.33, 9.58], [1.77, 13.31, 11.37], [0.0, 14.33, 14.85], [1.77, 13.31, 16.65], [0.0, 14.33, 18.44], [1.77, 13.31, 21.97], [0.0, 14.33, 23.77], [1.77, 13.31, 25.56], [0.01, 14.36, 29.04], [1.77, 13.33, 30.83], [-0.01, 14.31, 32.65], [-0.0, 16.38, 7.79], [-1.78, 17.4, 9.58], [-0.01, 16.38, 11.37], [-1.77, 17.4, 14.85], [0.0, 16.38, 16.65], [-1.77, 17.4, 18.44], [0.0, 16.38, 21.97], [-1.77, 17.4, 23.77], [0.0, 16.38, 25.56], [-1.76, 17.43, 29.1], [0.01, 16.37, 30.88], [-1.75, 17.38, 32.7], [-1.78, 13.31, 7.79], [3.54, 14.33, 9.58], [-1.78, 13.31, 11.37], [3.55, 14.33, 14.85], [-1.77, 13.31, 16.65], [3.55, 14.33, 18.44], [-1.77, 13.31, 21.97], [3.55, 14.33, 23.77], [-1.77, 13.31, 25.56], [3.55, 14.36, 29.05], [-1.76, 13.3, 30.81], [3.56, 14.31, 32.63], [3.54, 16.38, 7.79], [1.77, 17.4, 9.58], [3.54, 16.38, 11.37], [1.77, 17.4, 14.85], [3.55, 16.38, 16.65], [1.77, 17.4, 18.44], [3.55, 16.38, 21.97], [1.77, 17.4, 23.77], [3.55, 16.38, 25.56], [1.79, 17.43, 29.11], [3.57, 16.39, 30.88], [1.78, 17.38, 32.68], [4.65, 4.0, 52.67], [4.65, 7.68, 52.35], [4.65, 4.0, 50.3], [2.87, 5.84, 49.41], [-0.68, 5.84, 49.42], [4.64, 7.68, 48.55], [4.64, 3.99, 46.47], [4.64, 7.68, 46.12], [4.64, 4.0, 42.8], [4.64, 7.68, 42.45], [4.64, 4.0, 40.36], [2.87, 5.84, 39.47], [-0.67, 5.83, 39.49], [4.66, 7.67, 38.59], [4.63, 3.98, 36.55], [4.68, 7.65, 36.21], [4.65, 11.37, 52.67], [-2.44, 15.05, 52.35], [4.65, 11.37, 50.3], [2.87, 13.2, 49.41], [-0.68, 13.21, 49.42], [-2.45, 15.05, 48.55], [4.64, 11.36, 46.47], [-2.45, 15.05, 46.12], [4.64, 11.36, 42.8], [-2.45, 15.05, 42.45], [4.64, 11.37, 40.36], [2.88, 13.2, 39.48], [-0.68, 13.22, 39.49], [-2.44, 15.06, 38.59], [4.61, 11.37, 36.56], [-2.42, 15.08, 36.21], [1.1, 7.68, 52.67], [1.1, 11.36, 52.35], [1.1, 7.68, 50.3], [-0.68, 9.52, 49.41], [2.87, 9.52, 49.42], [1.1, 11.37, 48.55], [1.09, 7.68, 46.47], [1.09, 11.36, 46.12], [1.1, 7.68, 42.8], [1.1, 11.36, 42.45], [1.1, 7.68, 40.36], [-0.68, 9.52, 39.49], [2.87, 9.52, 39.47], [1.09, 11.37, 38.62], [1.13, 7.66, 36.55], [1.06, 11.37, 36.24], [1.1, 0.31, 52.67], [1.1, 3.99, 52.35], [1.1, 0.31, 50.3], [6.41, 2.15, 49.41], [2.87, 2.15, 49.42], [1.1, 4.0, 48.55], [1.09, 0.31, 46.47], [1.09, 4.0, 46.12], [1.1, 0.31, 42.8], [1.1, 3.99, 42.45], [1.1, 0.31, 40.36], [6.41, 2.14, 39.48], [2.87, 2.16, 39.48], [1.09, 3.99, 38.6], [1.09, 0.32, 36.55], [1.08, 3.97, 36.21], [1.1, 15.05, 52.67], [4.65, 0.31, 52.35], [1.1, 15.05, 50.3], [-0.68, 16.89, 49.41], [2.87, 16.89, 49.42], [4.64, 0.31, 48.55], [1.09, 15.05, 46.47], [4.64, 0.31, 46.12], [1.1, 15.05, 42.8], [4.64, 0.31, 42.45], [1.1, 15.05, 40.36], [-0.67, 16.91, 39.48], [2.87, 16.89, 39.47], [4.64, 0.31, 38.59], [1.12, 15.07, 36.54], [4.64, 0.34, 36.2]], "largest_force_eV_per_A": 0.017}, "run_times": ["structure search with the learned potential PET-MAD and D3 (224 atoms): 216 s on 16 vCPUs (AMD EPYC).", "r²SCAN+rVV10 potentials and edges of a bulk crystal in our DFT code, 2 runs (6 to 8 atoms): 4 to 6 s each on 16 vCPUs (AMD EPYC).", "HSE06 band edges of a bulk crystal in our DFT code, 2 runs (6 to 8 atoms): 8 to 31 s each on 16 vCPUs (AMD EPYC, Intel Xeon).", "r²SCAN+rVV10 relaxation of a slab in our DFT code, 3 runs (80 to 224 atoms): 57 to 3,345 s each on 16 vCPUs (AMD EPYC, Intel Xeon).", "r²SCAN+rVV10 single point of a slab in our DFT code (224 atoms): 827 s on 60 vCPUs (Intel Xeon).", "r²SCAN+rVV10 single point of a slab in our DFT code, 2 runs (80 to 144 atoms): 78 to 210 s each on 16 vCPUs (AMD EPYC)."]}